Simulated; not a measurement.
{"series": "Single impacts of Ar on Si(100)-(2×1), with one Cl on each dimer atom, along the normal, aimed at point 1 of an evenly scattered sequence", "what_changes": "the impact's energy", "about": "These values are gathered from the members' own records, and the series may have further members that aren't given here. A pair of members is compared in the methods that have both. The methods disagree on it if two put it in opposite orders, each by more than any stated margin, and it's otherwise too close to tell if one is within that margin. Signs are counted likewise. A percentage is null where the mean size is within the margin. Agreement between methods doesn't show that they're right.", "quantities": [{"quantity": "the share of its energy that the projectile takes away, in %", "methods_and_checks": ["Each value is from one trajectory of a neutral atom into a slab at rest, by Born–Oppenheimer dynamics in VASP in the functional that is named. It hasn't been checked against measurements. The periodic cells are small, which can change what leaves and the damage. Such cells were tested against much larger ones with Ar, on a learned potential. Where either cell lost an atom off its top, both lost as many in about 70%. The counts of broken bonds differed by 28% of their mean. Bonds are judged by distance."], "members": [{"member": "15 eV", "note": "It's left out, since a repeat in a larger cell keeps 28% less. In r²SCAN: Nothing else leaves within 597 fs. Its own record lists a doubt."}, {"member": "25 eV", "note": "In r²SCAN: The Ar hasn't left by the end, when it's 3.2 Å beneath the host's top, with 0.1 eV of kinetic energy. Nothing leaves within 569 fs. The impact reaches the slab's back, so the slab wasn't relaxed. Its own record lists a doubt.", "r²SCAN": 0.0}, {"member": "35 eV", "note": "In r²SCAN: The Ar hasn't left by the end, when it's 3.2 Å beneath the host's top, with 0.0 eV of kinetic energy. Knocked out through the back: Si. The impact reaches the slab's back, so the slab wasn't relaxed. Its own record lists a doubt.", "r²SCAN": 0.0}, {"member": "50 eV", "note": "In r²SCAN: The Ar hasn't left by the end, when it's 3.3 Å beneath the host's top, with 0.0 eV of kinetic energy. Knocked out through the back: Si. The impact reaches the slab's back, so the slab wasn't relaxed. Its own record lists a doubt.", "r²SCAN": 0.0}, {"member": "75 eV", "note": "In r²SCAN: The Ar hasn't left by the end, when it's 3.2 Å beneath the host's top, with 0.1 eV of kinetic energy. Knocked out through the back: Si. The impact reaches the slab's back, so the slab wasn't relaxed. Its own record lists a doubt.", "r²SCAN": 0.0, "PBEsol": 0.0, "RPBE": 0.0}]}, {"quantity": "the projectile's greatest depth beneath the host's highest atom, in Å", "methods_and_checks": ["Each value is from one trajectory of a neutral atom into a slab at rest, by Born–Oppenheimer dynamics in VASP in the functional that is named. It hasn't been checked against measurements."], "members": [{"member": "15 eV", "note": "Its own record lists a doubt.", "r²SCAN": 1.16}, {"member": "25 eV", "note": "Its own record lists a doubt.", "r²SCAN": 4.11}, {"member": "35 eV", "note": "Its own record lists a doubt.", "r²SCAN": 4.12}, {"member": "50 eV", "note": "Its own record lists a doubt.", "r²SCAN": 3.83}, {"member": "75 eV", "note": "Its own record lists a doubt.", "r²SCAN": 3.92, "PBEsol": 4.25, "RPBE": 4.05}]}, {"quantity": "the greatest kinetic energy of any of the slab's atoms, in eV", "methods_and_checks": ["Each value is from one trajectory of a neutral atom into a slab at rest, by Born–Oppenheimer dynamics in VASP in the functional that is named. It hasn't been checked against measurements."], "members": [{"member": "15 eV", "note": "Its own record lists a doubt.", "r²SCAN": 2.78}, {"member": "25 eV", "note": "Its own record lists a doubt.", "r²SCAN": 11.79}, {"member": "35 eV", "note": "Its own record lists a doubt.", "r²SCAN": 21.81}, {"member": "50 eV", "note": "Its own record lists a doubt.", "r²SCAN": 36.35}, {"member": "75 eV", "note": "Its own record lists a doubt.", "r²SCAN": 61.01, "PBEsol": 62.17, "RPBE": 60.81}]}, {"quantity": "the potential energy at the step with the greatest force on the projectile, in eV", "methods_and_checks": ["Single points in VASP on structures from one r²SCAN trajectory for each member, counted from the slab at rest and the projectile far away. All the methods share those structures, and what an impact leaves is partly chance, so their agreement doesn't make a jump between members a trend. No such energy has been checked against a measurement."], "members": [{"member": "15 eV", "note": "Its own record lists a doubt.", "r²SCAN": 9.01, "r²SCAN+rVV10": 8.8, "PBEsol": 8.18, "RPBE": 9.48}, {"member": "25 eV", "note": "Its own record lists a doubt.", "r²SCAN": 13.94, "r²SCAN+rVV10": 13.75, "PBEsol": 13.03, "RPBE": 14.48}, {"member": "35 eV", "note": "Its own record lists a doubt.", "r²SCAN": 18.18, "r²SCAN+rVV10": 17.99, "PBEsol": 17.23, "RPBE": 18.76}, {"member": "50 eV", "note": "Its own record lists a doubt.", "r²SCAN": 24.5, "r²SCAN+rVV10": 24.32, "PBEsol": 23.48, "RPBE": 25.09}, {"member": "75 eV", "note": "Its own record lists a doubt.", "r²SCAN": 35.24, "r²SCAN+rVV10": 35.06, "PBEsol": 34.07, "RPBE": 35.81}], "agreement": {"margin": 0.2, "all methods": {"on_each_member's_sign": {"agree": 5, "disagree": 0}, "on_each_pair's_order": {"agree": 10, "disagree": 0}}, "r²SCAN+rVV10 against r²SCAN": {"on_each_member's_sign": {"agree": 5, "disagree": 0}, "on_each_pair's_order": {"agree": 10, "disagree": 0}, "mean_difference": -0.19, "mean_absolute_difference_as_percent_of_the_mean_size": 0.9, "mean_absolute_difference_in_changes_between_members_as_percent_of_their_mean_size": 0.1}, "PBEsol against r²SCAN": {"on_each_member's_sign": {"agree": 5, "disagree": 0}, "on_each_pair's_order": {"agree": 10, "disagree": 0}, "mean_difference": -0.976, "mean_absolute_difference_as_percent_of_the_mean_size": 4.8, "mean_absolute_difference_in_changes_between_members_as_percent_of_their_mean_size": 1.3}, "RPBE against r²SCAN": {"on_each_member's_sign": {"agree": 5, "disagree": 0}, "on_each_pair's_order": {"agree": 10, "disagree": 0}, "mean_difference": 0.55, "mean_absolute_difference_as_percent_of_the_mean_size": 2.7, "mean_absolute_difference_in_changes_between_members_as_percent_of_their_mean_size": 0.4}}}]}